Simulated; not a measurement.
{"formula": "Fr2ReF7", "space_group": "C2/c", "property": "orbital make-up of the electronic states", "method": {"name": "r²SCAN, with Löwdin's projections of the states", "program": "our DFT code", "known_error": "In our tests on 61 crystals, our DFT code and VASP agreed within 0.05 eV on a centre and 1 point on a share nine times in ten, but another choice of orbitals often changes a share by 10 to 60% of itself, and typically moves a centre by 0.1 eV, or by 0.3 for an early metal's d and 0.7 for a metal's p."}, "notes": ["Our DFT code projects the states on free atoms' orbitals, made orthogonal by Löwdin's method, and our own script averages over energy, so counts and shares are approximate.", "A shell's centre is the mean energy of the middle 80% of its filled states, over all its element's atoms, and its marks are the means around their 10% and 90% points. Its count includes its share of the bonds, so a formally empty shell has one too.", "What a shell has below the lowest energy that is counted, as in the 2s bands of N, O and F, is left out, so its count can be short.", "Energies are from the valence-band top, and states are counted down to −12 eV. A shell may have gaps between its marks, so its centre is a mean and needn't be a level. Weight in a distant band can pull a mark far out, and the centre too.", "The shares of the highest filled and the lowest empty state are means over any states that are degenerate with them. Those within 0.3 eV can differ, since a flatter band nearby can outweigh that state.", "The rest of the states lies in shells that aren't named, such as most elements' outer s, or in no orbital, as between the atoms. Most metals' empty p shells aren't projected on, so their neighbours' counts and shares take in part of that weight.", "These states are calculated without spin–orbit coupling, which would split Re 5d.", "The remaining notes are on the crystal's structure and ground state.", "Nearly all the compounds of Fr from which the hull is built are copies of like elements' compounds, so a missing competing phase is likelier than usual.", "With spin–orbit coupling a gap in r²SCAN is usually too narrow, so it needn't be nearer the real one than the gap without.", "The magnetic orders were compared without spin–orbit coupling, which is strong on Re, and can change which is lowest.", "r²SCAN can choose the wrong magnetic order, or give one to a crystal that really has none."], "caution": "The crystal's structure or ground state is in some doubt; see the notes after the results.", "structure": {"cell": {"a": 15.67, "b": 6.562, "c": 10.575, "beta": 134.1}, "sites": [["Fr", "8f", 0.1678, 0.0428, 0.2531], ["Re", "4e", 0, 0.526, 0.25], ["F", "4e", 0, 0.8235, 0.25], ["F", "8f", 0.0745, 0.3844, 0.9822], ["F", "8f", 0.0692, 0.2839, 0.402], ["F", "8f", 0.1532, 0.4661, 0.821]], "relaxed_in": "r²SCAN", "starting_structure": "a guess, made by putting other elements into another crystal's structure, with its cell estimated from like compounds, by learned potentials and a fit to DFT's volumes"}, "values": {"filled_shells": {"Re 5d": {"electrons_per_atom": 4.0, "centre_eV": -4.83, "lower_mark_eV": -7.3, "upper_mark_eV": 0.0}, "F 2p": {"electrons_per_atom": 5.6, "centre_eV": -4.68, "lower_mark_eV": -7.0, "upper_mark_eV": -3.1}}, "shares_within_0.3_eV_of_the_valence_band_top_percent": {"Re 5d": 62, "F 2p": 35, "the rest": 3}, "shares_within_0.3_eV_of_the_conduction_band_bottom_percent": {"Re 5d": 75, "F 2p": 22, "the rest": 3}, "shares_of_the_highest_filled_state_percent": {"Re 5d": 62, "F 2p": 35, "the rest": 3}, "shares_of_the_lowest_empty_state_percent": {"Re 5d": 75, "F 2p": 21, "the rest": 4}, "other_spins_edge_below_the_valence_band_top_eV": 2.53, "other_spins_edge_above_the_conduction_band_bottom_eV": 0.75, "top_and_bottom_have_opposite_spins": true}, "ground_state": {"method": "r²SCAN", "program": "our DFT code", "energy_above_hull_meV_per_atom": 0, "magnetic_order": "ferromagnetic", "kind_of_order_is_decided_in_this_method": false}, "notes_on_the_results": {"notes": ["The remaining notes are on the crystal's structure and ground state.", "The magnetic order is undecided, since the lowest states are too close to rank with confidence.", "Without a U, the gap in r²SCAN of a compound with moments on an open d shell can be several times too narrow."]}, "run_times": {"this_property": ["Our DFT code, r²SCAN single point with density of states (20 atoms, 5×5×5 k-mesh, 10×10×10 k-mesh for the density of states, spin-polarised): 4.5 min on 16 vCPUs (Intel Xeon)."]}}